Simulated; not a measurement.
{"series": "The 180° wall on (11-20), the armchair inversion boundary, in AlN, on its own relaxed lattice, with a defect at (0.333, 0.667, 0) and (−0.333, 0.333, −0.5) of the non-polar parent's cell, in a supercell of 240 sites", "what_changes": "the defect", "about": "These values are gathered from the members' own records, and the series may have further members that aren't given here. A pair of members is compared in the methods that have both. The methods disagree on it if two put it in opposite orders, each by more than any stated margin, and it's otherwise too close to tell if one is within that margin. Signs are counted likewise. A percentage is null where the mean size is within the margin. Agreement between methods doesn't show that they're right.", "quantities": [{"quantity": "the defect's binding energy to the wall, in eV", "methods_and_checks": ["Plane-wave PAW DFT at 0 K in the DFT code. The structures are r²SCAN+rVV10's, and the other methods are single points on those, scaled to their own lattices. No measured binding energy was found. In cells of 1.5 to 2.25 times the area, those of 54 cases in wurtzites changed on average by 7% of their mean size (one more took another form), three in PbTiO₃ by 27% and nine in HfO₂ by 23%."], "members": [{"member": "B in place of Al paired with Sc in place of Al, neutral", "r²SCAN+rVV10": 0.093, "r²SCAN": 0.101, "PBEsol": 0.111, "LDA": 0.108, "HSE06": 0.106}, {"member": "Mg in place of Al paired with Hf in place of Al, neutral", "r²SCAN+rVV10": 0.019, "r²SCAN": 0.013, "PBEsol": 0.038, "LDA": 0.039, "HSE06": 0.034}, {"member": "Sc in place of Al paired with Sc in place of Al, neutral", "r²SCAN+rVV10": 0.11, "r²SCAN": 0.103, "PBEsol": 0.123, "LDA": 0.133, "HSE06": 0.118}], "agreement": {"margin": 0.02, "all methods": {"on_each_member's_sign": {"agree": 2, "disagree": 0, "too_close_to_tell": 1}, "on_each_pair's_order": {"agree": 2, "disagree": 0, "too_close_to_tell": 1}}, "r²SCAN against r²SCAN+rVV10": {"on_each_member's_sign": {"agree": 2, "disagree": 0, "too_close_to_tell": 1}, "on_each_pair's_order": {"agree": 2, "disagree": 0, "too_close_to_tell": 1}, "mean_difference": -0.00167, "mean_absolute_difference_as_percent_of_the_mean_size": 9.5, "mean_absolute_difference_in_changes_between_members_as_percent_of_their_mean_size": 16.5}, "PBEsol against r²SCAN+rVV10": {"on_each_member's_sign": {"agree": 2, "disagree": 0, "too_close_to_tell": 1}, "on_each_pair's_order": {"agree": 2, "disagree": 0, "too_close_to_tell": 1}, "mean_difference": 0.0167, "mean_absolute_difference_as_percent_of_the_mean_size": 22.5, "mean_absolute_difference_in_changes_between_members_as_percent_of_their_mean_size": 6.6}, "LDA against r²SCAN+rVV10": {"on_each_member's_sign": {"agree": 2, "disagree": 0, "too_close_to_tell": 1}, "on_each_pair's_order": {"agree": 2, "disagree": 0, "too_close_to_tell": 1}, "mean_difference": 0.0193, "mean_absolute_difference_as_percent_of_the_mean_size": 26.1, "mean_absolute_difference_in_changes_between_members_as_percent_of_their_mean_size": 8.8}, "HSE06 against r²SCAN+rVV10": {"on_each_member's_sign": {"agree": 2, "disagree": 0, "too_close_to_tell": 1}, "on_each_pair's_order": {"agree": 2, "disagree": 0, "too_close_to_tell": 1}, "mean_difference": 0.012, "mean_absolute_difference_as_percent_of_the_mean_size": 16.2, "mean_absolute_difference_in_changes_between_members_as_percent_of_their_mean_size": 7.7}}}, {"quantity": "the highest climb to pass the defect, in the harder direction, less the clean wall's barrier, in eV", "methods_and_checks": ["Plane-wave PAW DFT at 0 K in the DFT code. The structures are r²SCAN+rVV10's, and the other methods are single points on those, scaled to their own lattices. These barriers are for a periodic cell, and none has been checked against a measurement. In AlN eight defects' effects on one changed by 100% of their mean size, on average, in a cell of twice the area. The wall was held flat, so that all the rows of atoms in one plane reverse together. A wall that moves row by row meets lower barriers."], "members": [{"member": "B in place of Al paired with Sc in place of Al, neutral", "r²SCAN+rVV10": 0.202, "r²SCAN": 0.214, "PBEsol": 0.195, "LDA": 0.197, "HSE06": 0.203}, {"member": "Mg in place of Al paired with Hf in place of Al, neutral", "r²SCAN+rVV10": 0.083, "r²SCAN": 0.077, "PBEsol": 0.106, "LDA": 0.105, "HSE06": 0.101}, {"member": "Sc in place of Al paired with Sc in place of Al, neutral", "r²SCAN+rVV10": 0.129, "r²SCAN": 0.12, "PBEsol": 0.142, "LDA": 0.154, "HSE06": 0.134}], "agreement": {"margin": 0.02, "all methods": {"on_each_member's_sign": {"agree": 3, "disagree": 0}, "on_each_pair's_order": {"agree": 3, "disagree": 0}}, "r²SCAN against r²SCAN+rVV10": {"on_each_member's_sign": {"agree": 3, "disagree": 0}, "on_each_pair's_order": {"agree": 3, "disagree": 0}, "mean_difference": -0.001, "mean_absolute_difference_as_percent_of_the_mean_size": 6.5, "mean_absolute_difference_in_changes_between_members_as_percent_of_their_mean_size": 17.6}, "PBEsol against r²SCAN+rVV10": {"on_each_member's_sign": {"agree": 3, "disagree": 0}, "on_each_pair's_order": {"agree": 3, "disagree": 0}, "mean_difference": 0.00967, "mean_absolute_difference_as_percent_of_the_mean_size": 10.4, "mean_absolute_difference_in_changes_between_members_as_percent_of_their_mean_size": 25.2}, "LDA against r²SCAN+rVV10": {"on_each_member's_sign": {"agree": 3, "disagree": 0}, "on_each_pair's_order": {"agree": 3, "disagree": 0}, "mean_difference": 0.014, "mean_absolute_difference_as_percent_of_the_mean_size": 12.6, "mean_absolute_difference_in_changes_between_members_as_percent_of_their_mean_size": 25.2}, "HSE06 against r²SCAN+rVV10": {"on_each_member's_sign": {"agree": 3, "disagree": 0}, "on_each_pair's_order": {"agree": 3, "disagree": 0}, "mean_difference": 0.008, "mean_absolute_difference_as_percent_of_the_mean_size": 5.8, "mean_absolute_difference_in_changes_between_members_as_percent_of_their_mean_size": 14.3}}}]}